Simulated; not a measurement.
{"series": "Pairs of La on a site of Ca with a defect on a site of F in fluorite-type CaF2, at the charge 0", "what_changes": "the partner", "about": "These values are gathered from the members' own records, and the series may have further members that aren't given here. A pair of members is compared in the methods that have both. The methods disagree on it if two put it in opposite orders, each by more than any stated margin, and it's otherwise too close to tell if one is within that margin. Signs are counted likewise. A percentage is null where the mean size is within the margin. Agreement between methods doesn't show that they're right.", "quantities": [{"quantity": "the relaxation volume, in Å³", "methods_and_checks": ["Plane-wave PAW DFT, from supercells' stresses, with each method on its own lattice. Against measurements, and as a share of their mean size, HSE06 missed the volumes of 12 dopants in Si, Ge, GaAs and diamond by 20% on average, the pressure shifts of 16 levels in Si, Ge, GaAs and InP by 19%, and the traceless dipoles of 6 defects in Si and diamond by 26%, with every clear sign right. Most of those levels' shifts are largely the band's own. No other host was checked, and so no oxide or nitride."], "members": [{"member": "O on a site of F", "HSE06": 10.4, "DD-r²SCAN": 11.0, "r²SCAN": 10.9}, {"member": "a vacancy of F", "HSE06": 13.4, "DD-r²SCAN": 13.7, "r²SCAN": 13.4}], "agreement": {"margin": 0.7, "all methods": {"on_each_member's_sign": {"agree": 2, "disagree": 0}, "on_each_pair's_order": {"agree": 1, "disagree": 0}}, "DD-r²SCAN against HSE06": {"on_each_member's_sign": {"agree": 2, "disagree": 0}, "on_each_pair's_order": {"agree": 1, "disagree": 0}, "mean_difference": 0.45, "mean_absolute_difference_as_percent_of_the_mean_size": 3.8, "mean_absolute_difference_in_changes_between_members_as_percent_of_their_mean_size": 10.0}, "r²SCAN against HSE06": {"on_each_member's_sign": {"agree": 2, "disagree": 0}, "on_each_pair's_order": {"agree": 1, "disagree": 0}, "mean_difference": 0.25, "mean_absolute_difference_as_percent_of_the_mean_size": 2.1, "mean_absolute_difference_in_changes_between_members_as_percent_of_their_mean_size": 16.7}}}]}